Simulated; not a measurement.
{"what": "One Ar atom of 50 eV hits a rearranged form of bare β-Si₃N₄(0001), along the normal, as an ion from a plasma would", "aimed_at": "a point 0.1 Å from the highest atom, which is N", "series": "Other records change one of the energy, the projectile, the angle, the aim and the surface.", "method": "Born–Oppenheimer dynamics on r²SCAN forces from plane-wave PAW DFT in VASP, at a cutoff of 400 eV, with the PAW files Si_GW, N_GW_new, H_GW and Ar_GW, the Γ point, Gaussian smearing of 0.08 eV and no dipole correction. Our script moved the atoms by velocity Verlet, with a varying time step. The slab was relaxed in r²SCAN, to forces of 0.02 eV/Å, and starts at rest, with no thermal or zero-point motion. The Ar arrives as a neutral atom with 50 eV far from the surface, and stands for an ion that has been neutralised on its way in. The atoms at the slab's back are on weak springs, with friction and a mass of at least 16 daltons, so that they take up the shock as a deep solid would. Atoms over 4.9 Å to the side of the first contact have a weaker friction, which takes up what would have spread sideways, unless the projectile has touched them or they're off their sites. Spin-polarised states are tried as atoms come loose. They're also tried every 70 steps while a bond is broken. Up to 32 more trials come every four steps while a recoil of B, C, N, O, S, Se, Mo or W that has been torn from its bonds has no moment, or has come back with a high spin (when a lower one is tried), and up to 20 of them every ten steps while a bond is broken and there's no spin. A torn recoil counts as loose. If a trial's state is lower, and the atom or group that gains the moment is loose, that gets the difference back as motion, having been pulled back by too high a state. Otherwise the difference is lost. Whatever comes clear of the slab is taken out of the cell, and its energy is corrected for the rest of its way by calculating it and the slab apart. The run ends 60 fs after the last atom had 1 eV or was on its way out, or at a limit of time or steps. It goes on for up to 510 fs after the hardest collision while a halogen, or a projectile heavier than He, is driven in and most of the energy is potential, since it may then rebound. If a bond has changed, an atom other than H is over 2 Å from its place, or the slab has gained or lost an atom, it's then relaxed with its back held, which is a sudden quench. Any fall to another spin state that VASP made by itself, between trials, counts in the total's error.", "surface": "The slab was cut from the bulk crystal, with five atomic planes. Its lowest layers are held at the bulk's places, and their cut bonds are capped with H. Its top was annealed with the learned potential PET-MAD-S 1.6, and r²SCAN+rVV10 then chose among several forms. This is the cleaved face, whose threefold Si and twofold N atoms have states in the gap. The crystal's own narrow channels run straight through the slab, to its held back. All that, and any count in its name, describes the surface as it was first made. A further search with nothing added, on learned potentials and then in DFT, found a rearranged form, which is the start here. Its energy against the first, in eV a cell, is -1.51 in r²SCAN+rVV10, -1.93 in RPBE and -1.71 in rev-vdW-DF2. Back bonds broken: 3 Si–N. New ones: 9 Si–N. Pairs of tetrahedra that share an edge, which may be unusually reactive: 9, against 0 at first. A real surface needn't have this form. The cell is Si₄₅N₆₀H₁₈, over 150 Å², and 7.5 Å thick. Here only 60 atoms count as its back, and the rest are free.", "known_errors": "This is one trajectory, and no yield or mean. The first collision changes smoothly with the aim and the energy, but what leaves and what damage stays can change wholly with a shift of a few tenths of an Å, as a real surface's vibrations would bring. The surface is undamaged, where one under a plasma is soon disordered. The electrons stay in their ground state, so an ion's neutralisation energy and any heating of the electrons are left out. Along the part of its path that lies no more than 1 Å outside the slab, Lindhard and Scharff's formula puts the projectile's loss to them at 1.2 eV (2% of its energy), which is only a rough guide for so slow an atom, and ignores the slab's gap, which should lessen it. The usual cells' sizes and frictions were tested with the learned potential NEP89 and a ZBL repulsion, on 780 impacts of Ar at 25 to 75 eV on 13 surfaces, against cells of about 800 to 1,500 atoms, which for the amorphous ones were wider but no deeper. The projectile's fate was the same in 97%, and the energy that it kept differed by a mean 0.4% of the impact's. Where either cell lost an atom off its top, both lost as many in about 70%. The counts of broken bonds differed by 28% of their mean. This sort of impact hasn't been checked against measurements.", "depths": "Depths count down from the host's top, which is the highest atom of its own elements in the slab at rest, outside any loose molecule, and are negative above that. Bonds are judged by distance.", "first_atoms_near_the_line_of_flight_in_r²SCAN": [{"atom": "N", "depth_Å": 0.0, "off_the_line_by_Å": 0.1, "bonded_to": "2 Si", "its_shortest_bond_Å": 1.63, "Bader_charge_e": -2.14}, {"atom": "Si", "depth_Å": 0.61, "off_the_line_by_Å": 1.47, "bonded_to": "4 N", "its_shortest_bond_Å": 1.68, "Bader_charge_e": 3.01}, {"atom": "Si", "depth_Å": 0.66, "off_the_line_by_Å": 1.54, "bonded_to": "3 N", "its_shortest_bond_Å": 1.63, "Bader_charge_e": 2.9}, {"atom": "N", "depth_Å": 2.19, "off_the_line_by_Å": 1.48, "bonded_to": "3 Si", "its_shortest_bond_Å": 1.69, "Bader_charge_e": -2.32}], "outcome_in_r²SCAN": "The Ar is reflected, and keeps 3.82 eV (7.6% of its energy). Nothing else leaves within 275 fs. The impact reaches the slab's back, so the slab wasn't relaxed.", "the_trajectory_in_r²SCAN": {"fs": 275, "steps": 176, "the_projectile's_greatest_depth_Å": 1.29, "its_closest_approaches_Å": {"N": 1.27, "Si": 1.93}, "falls_to_a_lower_electronic_state": ["0.03 eV at 53 fs", "0.04 eV at 159 fs"], "what_came_clear": [{"what": "Ar", "through": "the top", "clear_after_fs": 216, "kinetic_energy_far_away_eV": 3.82, "degrees_from_the_normal": 16, "turned_by_degrees": 164, "cost_of_the_rest_of_its_way_when_taken_out_eV": 0.02}], "greatest_kinetic_energy_of_one_of_the_slab's_atoms_eV": {"Si": {"in_the_trajectory": 3.08, "from_a_head-on_collision_of_two_free_atoms": 48.48}, "N": {"in_the_trajectory": 21.69, "from_a_head-on_collision_of_two_free_atoms": 38.44}}, "where_the_energy_is_at_the_end_eV": {"the_motion_of_all_that_left": 3.82, "the_motion_of_all_that_stayed": 5.45, "potential_energy": 10.22, "taken_up_by_friction": 30.56, "lost_in_changes_of_electronic_state": 0.07, "lost_by_the_total's_error": -0.12}, "some_steps": {"columns": ["fs", "the projectile's depth, Å", "its kinetic energy, eV", "its nearest atom, Å", "the slab's kinetic energy, eV", "the potential energy, eV"], "rows": [[0.8, -3.37, 50.0, "N 3.37", 0.0, 0.0], [5.0, -2.72, 49.77, "N 2.72", 0.0, 0.22], [9.2, -2.08, 47.84, "N 2.09", 0.05, 2.09], [13.5, -1.45, 39.29, "N 1.56", 1.15, 9.55], [19.1, -0.77, 20.83, "N 1.27", 11.54, 17.64], [27.4, -0.14, 8.0, "Si 1.93", 25.93, 16.03], [39.0, 0.49, 5.0, "Si 2.09", 27.81, 17.08], [92.3, 1.25, 1.08, "N 2.78", 9.19, 28.99], [137.0, 0.44, 2.69, "N 2.70", 10.89, 18.43], [185.2, -1.36, 3.68, "N 3.05", 8.33, 13.94], [216.2, -2.63, 3.84, "N 3.80", 6.32, 13.05], [257.7, null, null, null, 5.77, 10.78]]}}, "the_hardest_collision": {"about": "The step with the greatest force on the projectile, before anything had left. Its potential energy counts from the slab at rest and the projectile far away, and is a single point in each method on r²SCAN's structures.", "fs": 19.1, "depth_Å": -0.77, "nearest_atom": "N", "distance_Å": 1.27, "r²SCAN_force_eV_per_Å": 39.9, "the_projectile's_kinetic_energy_eV": 20.83, "potential_energy_eV": {"r²SCAN": 17.65, "r²SCAN+rVV10": 17.49, "PBEsol": 16.7, "RPBE": 18.03, "HSE06": 17.56}, "the_methods'_spread": "1.33 eV, which is 3% of the impact's energy"}, "starting_structure": {"about": "36 atoms at and beneath the first contact, relaxed in r²SCAN. All places are in Cartesian Å, with x and y from the aim, and z from the host's top. The line of flight crosses x = y = 0 at z = -0.01.", "cell": [[-6.579, 11.395, 0.0], [-13.158, 0.0, 0.0], [0.0, 0.0, 21.5]], "r²SCAN_gap_on_these_k-points_eV": 3.24, "atoms": ["N -0.09 -0.03 0.00", "N 2.98 1.20 -0.46", "N -3.60 -2.60 -0.46", "N -1.18 2.58 -0.53", "N -1.18 -5.02 -0.53", "Si 1.47 0.09 -0.61", "Si -1.26 0.89 -0.66", "N 2.58 -1.25 -0.78", "N -4.00 2.55 -0.78", "Si 4.06 -0.11 -0.90", "Si -2.52 3.69 -0.90", "Si -2.52 -3.90 -0.90", "N 1.48 3.49 -1.71", "N 1.48 -4.11 -1.71", "N -5.10 -0.31 -1.71", "Si 2.40 -2.59 -1.86", "Si -4.18 1.21 -1.86", "N -2.51 0.62 -1.88", "N 4.07 -3.18 -1.88", "Si -0.24 3.17 -1.93", "Si -0.24 -4.43 -1.93", "Si 2.44 2.02 -1.94", "Si -4.14 -1.78 -1.94", "N -1.32 -3.10 -1.99", "N -1.32 4.50 -1.99", "N 1.25 0.79 -2.19", "N 1.81 -1.86 -3.36", "Si -1.49 -2.13 -3.39", "N -3.18 -1.81 -3.40", "N 3.40 1.99 -3.40", "N -0.74 2.26 -3.40", "N -0.70 -0.60 -3.42", "Si 0.99 -0.31 -3.44", "Si -1.70 0.80 -3.44", "N 1.47 0.51 -4.86", "N -2.73 0.90 -4.86"]}, "run_times": ["r²SCAN relaxation in VASP (123 atoms): 603 s on 32 vCPUs (Intel Xeon).", "single points of a free atom or molecule in VASP, in several spin states (r²SCAN) (1 atoms): 32 s on 16 vCPUs (AMD EPYC).", "a leg of a r²SCAN trajectory in VASP, 3 runs (124 atoms): 6,549 to 7,307 s each on 32 vCPUs (AMD EPYC, Intel Xeon).", "single points in VASP (r²SCAN, r²SCAN+rVV10, PBEsol, RPBE), 2 runs (123 to 124 atoms): 264 to 284 s each on 32 vCPUs (AMD EPYC).", "single points of a free atom or molecule in VASP, in several spin states (r²SCAN, r²SCAN+rVV10, PBEsol, RPBE) (1 atoms): 54 s on 16 vCPUs (AMD EPYC).", "r²SCAN single point in VASP, with Bader's charges by critic2 (123 atoms): 191 s on 32 vCPUs (Intel Xeon).", "single points in VASP (r²SCAN, HSE06), 2 runs (123 to 124 atoms): 520 to 778 s each on 32 vCPUs (AMD EPYC).", "single points of a free atom or molecule in VASP, in several spin states (r²SCAN, HSE06) (1 atoms): 52 s on 16 vCPUs (AMD EPYC)."]}